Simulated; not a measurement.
{"reaction": "RhCl(CO)2 + GeH2 → Rh(GeH2Cl)(CO)2", "what": "Insertion in the gas: GeH2 inserts into the Rh–Cl bond.", "about": "One reaction of two uncharged molecules in the gas. The first is a precursor for atomic layer or chemical vapour deposition, a fragment of one or the product of its earlier exchanges, and the other a co-reactant, etchant, by-product or radical that it may meet. Such reactions run where doses overlap, and are only analogues of those on a surface. The reaction was listed by rule, so the same pair may react faster in another way, and its molecules may never have been made. Each is taken as a monomer, though some, such as BH3 and many of Al's, dimerise. Formulas show which atoms are joined, and no multiple bonds.", "method": {"program": "PySCF 2.15.1, in Gaussian basis sets with density fitting. Elements beyond Kr have scalar-relativistic core potentials, and lighter ones no relativity.", "search": "The learned potential OrbMol-v2 searched each molecule's shapes, conformers and spins. It sought the path from random guesses with the bonds half made, and by drawing the free molecules together, and followed each saddle down on both sides. Isomers of one complex are taken to interconvert freely.", "structures": "The lowest few forms of each molecule and the lowest path's saddles were relaxed in ωB97X-D3(BJ), in def2-TZVP with def2-SVP on C and H. So were that path's intermediates, and the reactants' complex and the deepest one where the potential binds them by over 34 kJ/mol, in one whole spin. That functional also gave the harmonic vibrations (by finite differences), the dipoles, the Mayer bond orders and the Hirshfeld charges, whose free atoms are spherical, spin-restricted Hartree–Fock ones.", "energies": "Single points on those structures in def2-TZVPD, with no counterpoise correction. ωB97M-V is the main method, and each molecule has the spin that is lowest in it. Open shells are unrestricted, and so is a singlet saddle, pair's complex or molecule with a partly filled d shell, where ωB97X-D3(BJ) finds that lower. Those states were tested for stability only in that functional, from which the others start. The d⁰ molecules of Cr, Ru and Os were tested too, unless a doubt says otherwise, but are taken as open shells only where all four functionals prefer that by 8 kJ/mol or more, since exact exchange favours it. Other singlet molecules are restricted and untested. r²SCAN has no exact exchange, and usually puts barriers too low. Spin–orbit coupling is left out, but for the levels of free O, OH and halogen atoms, which are from separate first-order PBE0 runs in our DFT code.", "CCSD(T)": "On restricted Hartree–Fock orbitals with a frozen core, in def2-TZVPP, plus MP2's change on going to def2-QZVPP. It isn't extrapolated to a complete basis. Transition metals' outer s and p shells, and the d shells of Ga to Br and In to I, are correlated in these valence bases with no counterpoise correction, which overbinds their saddles and complexes (by up to 26 kJ/mol, or 39%, in a few tests in MP2).", "thermal_terms": "Ideal gases at 1 bar, of rigid rotors with unscaled harmonic vibrations, each in one conformer. The entropy of modes under about 100 cm⁻¹ is damped by Grimme's formula. All the methods share these terms.", "rates": "Transition-state theory from the free reactants over each saddle, with Eckart's tunnelling. That is in series with their meeting, as hard spheres 5 Å across, and with the products' parting, by detailed balance with such a meeting (or for a single product, with its falling apart at kT/h). They're forward rates, in the limit of high pressure, with any complex in a steady state. An error of 10 kJ/mol changes one eightfold at 300 °C. The shared entropies' error can be tenfold too, and isn't in the spread."}, "known_errors": ["Against measurements on small molecules, ωB97M-V missed three of our five marks. Its reaction enthalpies are off by 7 kJ/mol on average (8%) in 27 cases with no transition metal, which passed, and by 20 (24%) in 14 with one, which missed. Its 16 rates of abstraction are off threefold on average, which passed. Its 12 other rates are off twentyfold, and their changes between like cases by 106%, which missed. The worst are its only two of transition metals: Ti(NMe2)4 with NH3 is ten million times too slow, for no known reason, and Fe(CO)4 with H2, which changes spin, 20,000 times too fast. Its 20 activation energies are off by 7 kJ/mol (42%), which missed. In that order CCSD(T), which lacks that Ti case, is off by 6%, 16%, elevenfold, eightfold and 21%. Four more cases have no calculated rate. Nearly all the rates are of silanes and germanes, and none is of Mo, W, Ru, Rh or Ir, nor of an exchange between centres, a silylation, an addition to an oxo or a transfer of O.", "In 47 random cases with a rate, most of them small, a separate search from other random starts gave one over ten times higher in 1 (2%), by 300,000 times, and over ten times lower in 2.", "DFT refines only the potential's lowest saddle for a stage, unless that fails. "], "molecules": {"RhCl(CO)2": {"spin": "singlet", "reacting_bonds": ["Rh–Cl 2.24 Å, order 0.84"], "charges_e": ["Rh +0.27"], "dipole_D": 3.4, "symmetry_number": 1}, "GeH2": {"spin": "singlet", "dipole_D": 0.05, "symmetry_number": 2}, "Rh(GeH2Cl)(CO)2": {"spin": "singlet", "reacting_bonds": ["Rh–Ge 2.36 Å, order 0.78", "Ge–Cl 2.30 Å, order 0.69"], "charges_e": ["Rh +0.07", "Ge +0.20"], "dipole_D": 0.92, "symmetry_number": 1}}, "the_parted_bond_in_the_product": "Rh–Cl 2.43 Å, order 0.44", "reaction_enthalpy_at_298_K_kJ_mol": {"ωB97M-V": -242.4, "PW6B95-D3(BJ)": -246.7, "PBE0-D3(BJ)": -254.4, "r²SCAN-D4": -257.1, "CCSD(T)": -253.3, "range": "14.7 kJ/mol, 6% of their mean size", "signs": "agree"}, "of_which_zero_point_kJ_mol": 13.7, "reaction_entropy_at_298_K_J_mol_K": -167.5, "ωB97M-V_reaction_free_energy_at_1_bar_kJ_mol": {"100 °C": -179.5, "200 °C": -162.4, "300 °C": -145.3, "400 °C": -128.3}, "paths": [{"whole_spin": "singlet", "tries": 64, "path": "The lowest found. A lower one may exist.", "stages": [{"no_barrier": "On the potential the free reactants can fall together into the product with no barrier. ωB97X-D3(BJ) single points at 25 places on that approach, from +1 to -291 kJ/mol over those molecules in their lowest spins, show none over 4 kJ/mol, though one between two of them wouldn't show, and that functional and basis tend to bind more than ωB97M-V does."}], "lowest_complexes_found": [{"what": "an intermediate with both the old and the new bonds, off the path that was found", "enthalpy_over_the_free_reactants_at_298_K_kJ_mol": {"ωB97M-V": -214.6, "PW6B95-D3(BJ)": -219.0, "PBE0-D3(BJ)": -222.1, "r²SCAN-D4": -223.9, "range": "9.3 kJ/mol, 4% of their mean size", "signs": "agree"}, "entropy_at_298_K_J_mol_K": -158.9, "parting": ["Rh–Cl 2.37 Å, order 0.48"], "forming": ["Rh–Ge 2.82 Å, order 0.28", "Ge–Cl 2.35 Å, order 0.63"], "other_bonds_between_the_two": ["Rh–H 1.71 Å, order 0.44"], "charge_on_the_first_reactants_atoms_e": 0.03}]}], "rates": {"no_saddle": "The methods enter only by the reaction's free energy, so their agreement says nothing of the rate's error.", "°C": [100, 200, 300, 400], "log10_rate_constant_cm3_per_molecule_and_s": {"hard spheres": [-9.5, -9.5, -9.4, -9.4]}, "ωB97M-V_log10_chance_per_collision": [0.0, 0.0, 0.0, 0.0], "ωB97M-V_limited_at_300_°C_by": "the reactants' meeting, so this is only a ceiling, and the need to line up can make the real rate far lower"}, "doubts": ["A single product has to lose its energy in collisions, so at a reactor's low pressure the rate can be far lower, or the product may fall apart in another way."], "notes_on_the_results": {"doubts": ["In the product the parted bond is only 0.19 Å longer than it was, so some of it remains, as a bridge or as in a σ complex."]}, "run_times": ["search over shapes, conformers and spins, with the learned potential OrbMol-v2, 3 runs (3 to 9 atoms): 9 to 30 s each on 4 vCPUs (AMD EPYC, Intel Xeon).", "ωB97X-D3(BJ) relaxations and vibrations, and single points in four functionals, in PySCF (6 atoms): 1,873 s on 16 vCPUs (AMD EPYC).", "ωB97X-D3(BJ) relaxations and vibrations, and single points in four functionals, in PySCF (3 atoms): 19 s on 4 vCPUs (AMD EPYC).", "ωB97X-D3(BJ) relaxations and vibrations, and single points in four functionals, in PySCF (9 atoms): 719 s on 8 vCPUs (AMD EPYC).", "search for a reaction's path, with the learned potential OrbMol-v2 (9 atoms): 139 s on 16 vCPUs (AMD EPYC).", "ωB97X-D3(BJ) single points along a path, in PySCF (9 atoms): 499 s on 8 vCPUs (AMD EPYC).", "ωB97X-D3(BJ) relaxation of a complex, its vibrations, and single points in four functionals, in PySCF (9 atoms): 551 s on 8 vCPUs (AMD EPYC).", "CCSD(T) in a triple-zeta basis, and MP2 in that and a quadruple-zeta one, in PySCF (6 atoms): 564 s on 8 vCPUs (AMD EPYC).", "CCSD(T) in a triple-zeta basis, and MP2 in that and a quadruple-zeta one, in PySCF (3 atoms): 7 s on 4 vCPUs (AMD EPYC).", "CCSD(T) in a triple-zeta basis, and MP2 in that and a quadruple-zeta one, in PySCF (9 atoms): 1,883 s on 16 vCPUs (Intel Xeon)."]}